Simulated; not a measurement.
{"film": "amorphous In–Ga–Zn oxide (In:Ga:Zn = 1:4:1)", "defect": "one added F", "series": "Added F atoms in amorphous In–Ga–Zn oxide (In:Ga:Zn = 1:4:1), from site to site", "method": "Plane-wave PAW DFT in our DFT code, at the one k-point (¼, ¼, ¼) and at the film's own fixed lattice. r²SCAN found the structures, with the middle of a smooth cutoff at 330 eV in the searches and then at 540 eV. HSE06, DD-PBE0 and HISS are single points at those structures, at 510 eV. DD-PBE0 has 1/ε∞ = 0.294 of exact exchange, by the film's calculated ε∞, and HISS is a double range-separated hybrid. An even number of electrons was relaxed without spin, and then tested for a lower magnetic state in r²SCAN, but not in the hybrids. \"HSE06, relaxed\" is no single point, but has each structure converged again in HSE06. At each charge DFT relaxed starting structures about the site. Where a first round of those gave a form of the wanted sort, with an even number of electrons, a learned potential proposed more. The lowest form of that sort was taken, which needn't be the lowest in the cell. Where hops were searched, it then settled, step by step, into any lower minimum that it reaches with its charge kept, either over less than 0.2 eV or, if that minimum is no hop away, by a way no higher than its lowest hop. The film wasn't annealed about it. Only the ion F⁻ was searched, between the film's atoms or in the place of an O that it pushes out. The first starts lay within about 3.5 Å of the chosen O, and were followed wherever they relaxed to. A hop moves the defect by over 1.5 Å, or changes which anions are bonded to each other. It keeps its charge all the way, and in r²SCAN has a barrier back of at least 0.15 eV. Ways on which the charge leaves for a band weren't aimed at, and don't count. A move of under 2.5 Å counts only if the ion both loses a metal and gains one. Changing places with an O was hardly searched. A hop may only cross the void that it's in, and leaving that can take several times as much, so the lowest doesn't show how mobile it is. A hop's barrier is r²SCAN's highest saddle over the start, with no zero-point energy or correction for images. Where it has several, those within 0.1 eV of that one were tested too, and some lower ones, as where its prefactor is large. Its rate adds the waiting time over any of them that lengthens the wait by a quarter or more in some method. An untested one may still be the slowest. A rate is along that one way, and counts no time in any minimum but the start. A hop's end may fall further. A single hop may be undone, so these aren't the activation energies of diffusion. Climbing-image nudged elastic bands (NEBs) ran towards the likeliest neighbouring minima. A saddle was sought at each hump, and any that converged was relaxed down both sides, until saddles, or NEBs with no hump, joined the two ends, or a few rounds had run. The lowest hops found are given, with each sort of end in turn. Rates are from harmonic transition-state theory with quantum modes and no thermal expansion, times Skodje and Truhlar's tunnelling factor for a parabolic barrier. A prefactor is one saddle's rate divided by exp(−barrier/kT), so it includes the zero-point energy, which the barrier leaves out. Every method's rate has r²SCAN's prefactor, in which any other mode within 15 cm⁻¹ of zero counts as 15. The modes are the whole cell's, at the lower cutoff. Structures and charges are r²SCAN's. A way that was still unjoined after a few rounds of NEBs was dropped, unless those put it under every joined hop, in which case more were run. In, Ga and Zn count as bonded to O, F or N within 2.65, 2.35 and 2.5 Å, and to Cl within 0.35 more. Two anions are bonded within 2.1 Å, or 2.3 with Cl. A metal's count of O leaves out an added O₂. Its bond to O is broken or made if it passes that length by 0.15 Å on both sides.", "film's_making": "The film is modelled by 8 cubic, periodic and stoichiometric cells of 174 atoms, with no surface and no hydrogen of their own. A learned potential cooled each from a melt, at 10 K/ps from 1,900 to 700 K, at no pressure. r²SCAN relaxed the cells to zero pressure, though a cube keeps a shear stress of about 1 GPa, and aged them: it put a vacancy (neutral, and +2) or a proton at each O, or a hydride beside each metal atom, relaxed, undid that and relaxed again, and kept any form that was over 0.04 eV lower with no O–O or metal–metal bond. A wider search can still find lower ones. A sputtered or ALD film isn't made so, and its structure may differ.", "known_errors": "At 14 sites of seven such defects in two compositions, r²SCAN's search was repeated with about twice the starts and paths. Two, of F and Cl in an O's place, found lower starts and hadn't ended. Of the others' 14 lowest barriers, eight stayed within 0.05 eV, and six fell, by 3 to 23%, so a lower hop is often missed. Converged again in cells four times as large, in r²SCAN at the lower cutoff, 13 barriers moved by 0.06 eV (root mean square; 4% of their mean), and one of them by about 20%. Another, which moves 26 atoms, didn't converge there. At the same structures, 94 r²SCAN barriers, none of them O₂'s, differed in VASP by 0.05 eV (root mean square; 4% of their mean), and the oxide ion's by 9%. Against the RPA at the same structures, 131 barriers of F, Cl, N₂ and the oxide ion differed by 8% in r²SCAN, 4% in HSE06, 5% in DD-PBE0 and 14% in HISS (root mean squares, over their mean of 1.3 eV). These defects' prefactors weren't tested, and nor was the harmonic approximation.", "lab_check": "We know of no measured barrier or rate that is surely this defect's, so these values are unchecked.", "cell": {"atoms": "In12 Ga48 Zn12 O102", "side_Å": 12.86, "film's_density_g/cm³": 5.53}, "site": "cell 5, site 85, an O that was chosen at random, apart from its cell's others", "charges": [{"charge": "−1", "start": {"it_is": "a fluoride ion", "its_anions": [{"atom": "F", "its_metals_(and_how_many_O_each_has)": "Ga at 1.96 Å (4 O), Zn at 2.11 Å (4 O)", "Bader_charge_e": -0.8}]}, "search": "21 relaxations at neighbouring places, 21 NEBs and 27 saddles, some of which may be the same", "hops": [{"hop": "F moves to another place", "its_move_Å": 1.9, "its_metals": {"kept": "Zn", "lost": "Ga", "gained": "Ga"}, "saddles_on_the_way": 1, "film's_change": {"furthest_move": "F by 1.90 Å", "move_over_0.5_Å": "1 F and 1 O", "bonds_made": "1 Ga–O"}, "saddle": {"its_unstable_mode_moves_most": "F", "its_anions": [{"atom": "F", "its_metals_(and_how_many_O_each_has)": "Zn at 1.98 Å (4 O), Ga at 2.23 Å (4 O), Ga at 2.31 Å (4 O)", "Bader_charge_e": -0.81}], "atoms_within_3.5_Å_of_the_moving_F_xyz": "F 0.00 0.00 0.00; Zn 1.26 0.47 -1.46; Ga 0.48 1.72 1.33; Ga -2.22 0.62 0.07; O -1.17 2.16 0.60; O -2.11 -1.07 0.93; O 1.54 2.09 -0.29; O 0.24 0.28 2.61; O -0.02 -0.20 -2.82; O 2.24 -1.16 -1.44; Ga -0.44 -1.92 -2.52; O -3.05 0.04 -1.52; O -0.60 2.57 -2.21; In -1.71 -0.71 2.90", "imaginary_wavenumber_cm⁻¹": 126}, "end": {"it_is": "a fluoride ion", "its_anions": [{"atom": "F", "its_metals_(and_how_many_O_each_has)": "Zn at 2.00 Å (4 O), Ga at 2.01 Å (4 O)", "Bader_charge_e": -0.8}]}, "end_over_the_start_eV": {"r²SCAN": 0.25, "HSE06": 0.27, "DD-PBE0": 0.28, "HISS": 0.3, "HSE06, relaxed": 0.27}, "barrier_eV": {"r²SCAN": 0.45, "HSE06": 0.44, "DD-PBE0": 0.44, "HISS": 0.44, "HSE06, relaxed": 0.44}, "barrier's_range_across_methods": {"eV": 0.0, "percent_of_their_mean": 1}, "zero-point_change_eV": -0.01, "rates": {"100 °C": {"prefactor_THz": 4.1, "log10_of_the_rate_per_second": {"r²SCAN": 6.6, "HSE06": 6.7, "DD-PBE0": 6.6, "HISS": 6.6, "HSE06, relaxed": 6.6}, "range_in_decades": 0.1}, "250 °C": {"prefactor_THz": 4.0, "log10_of_the_rate_per_second": {"r²SCAN": 8.3, "HSE06": 8.4, "DD-PBE0": 8.3, "HISS": 8.3, "HSE06, relaxed": 8.3}, "range_in_decades": 0.0}, "400 °C": {"prefactor_THz": 4.0, "log10_of_the_rate_per_second": {"r²SCAN": 9.3, "HSE06": 9.3, "DD-PBE0": 9.3, "HISS": 9.3, "HSE06, relaxed": 9.3}, "range_in_decades": 0.0}}}, {"hop": "F moves to another place", "its_move_Å": 3.32, "its_metals": {"kept": "none", "lost": "GaZn", "gained": "InGa"}, "saddles_on_the_way": 1, "film's_change": {"furthest_move": "F by 3.32 Å", "move_over_0.5_Å": "1 F and 1 O", "bonds_made": "1 Ga–O"}, "saddle": {"its_unstable_mode_moves_most": "F", "its_anions": [{"atom": "F", "its_metals_(and_how_many_O_each_has)": "Ga at 1.87 Å (4 O), In at 2.50 Å (5 O)", "Bader_charge_e": -0.79}], "atoms_within_3.5_Å_of_the_moving_F_xyz": "F 0.00 0.00 0.00; Ga 1.09 0.69 1.35; O -0.38 2.04 1.28; In -2.11 0.63 1.17; O 1.26 -1.17 1.90; O -2.46 0.35 -0.86; O 2.67 0.64 0.28; O -0.90 -2.37 -1.10; O 2.02 -1.75 -1.06; Ga 2.80 0.00 -1.56; Ga 2.28 -2.15 0.70; Ga -2.53 -1.45 -1.40; Ga 0.63 -2.50 -2.07; O -1.70 -0.67 2.77; Ga -0.23 -1.78 2.80; Ga -0.04 3.34 -0.10; O 1.66 0.14 -2.97"}, "end": {"it_is": "a fluoride ion", "its_anions": [{"atom": "F", "its_metals_(and_how_many_O_each_has)": "Ga at 1.93 Å (4 O), In at 2.14 Å (5 O)", "Bader_charge_e": -0.79}]}, "end_over_the_start_eV": {"r²SCAN": 0.45, "HSE06": 0.44, "DD-PBE0": 0.42, "HISS": 0.39, "HSE06, relaxed": 0.44}, "barrier_eV": {"r²SCAN": 0.76, "HSE06": 0.83, "DD-PBE0": 0.87, "HISS": 0.98, "HSE06, relaxed": 0.82}, "barrier's_range_across_methods": {"eV": 0.22, "percent_of_their_mean": 25}, "notes": ["It has no rates, as the start or the saddle has another imaginary mode, or the saddle none."]}], "barriers_of_the_other_hops_that_were_found,_in_r²SCAN_at_the_lower_cutoff_eV": [1.31]}], "note_on_the_runs": "A run of rough relaxations has up to four, with the time of all and the steps of the longest.", "run_times": ["rough r²SCAN relaxations of a search, in our DFT code, 6 runs (175 atoms): 112 to 1,979 s each on 4 vCPUs (AMD EPYC, Intel Xeon).", "rough r²SCAN bands, with their saddles and descents, in our DFT code, 21 runs (175 atoms): 168 to 3,184 s each on 4 vCPUs (AMD EPYC, Intel Xeon).", "r²SCAN saddle search and single point, in our DFT code, 2 runs (175 atoms): 190 to 331 s each on 8 vCPUs (AMD EPYC).", "single points in HSE06, DD-PBE0, HISS, with the search for lower states, in our DFT code, 4 runs (175 atoms): 44 to 55 s each on one H100.", "HSE06 saddle search and single point, in our DFT code, 2 runs (175 atoms): 29 to 35 s each on one H100.", "r²SCAN relaxation and single point, in our DFT code, 2 runs (175 atoms): 277 to 344 s each on 8 vCPUs (AMD EPYC, Intel Xeon).", "HSE06 relaxation and single point, in our DFT code, 2 runs (175 atoms): 22 to 25 s each on one H100.", "the whole cell's rough r²SCAN force constants, by finite differences, in our DFT code, 3 runs (175 atoms): 225 to 277 s each on one H100."]}